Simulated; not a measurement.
{"formula": "Ti6Ge2Sb", "space_group": "P-62m", "property": "Bader charges", "method": {"name": "r²SCAN, with Bader's analysis of the density", "program": "our DFT code", "known_error": "In our tests on over 100 crystals, our DFT code's and VASP's mean charges of an element differed by 0.01 e in the median, and by about 0.3 e at most, in perchlorates, where our DFT code's match a calculation with all the electrons."}, "notes": ["Sites are numbered by element in the order of the structure's list, and are given only where an element's atoms differ by 0.05 e or more.", "A Bader charge is not an oxidation state: in a salt it's usually smaller, and in an alloy it also counts how the atoms share the space.", "Our own script averages the atoms' charges, and gives any maximum of the density on a bond between two like atoms of a non-metal or metalloid to those atoms.", "Electrons between the atoms, as in an electride, count as an atom's unless the density has a maximum there.", "The values leave out spin–orbit coupling."], "values": {"mean_charges_e": {"Ti": 0.99, "Ge": -1.93, "Sb": -2.05}, "charges_of_unlike_sites_e": {"Ti1": 0.94, "Ti2": 1.03}, "mean_basin_volumes_Å3": {"Ti": 12.8, "Ge": 24.9, "Sb": 28.2}}, "structure": {"cell": {"a": 7.029, "c": 3.618}, "sites": [["Ti", "3f", 0.2744, 0, 0], ["Ti", "3g", 0.5895, 0, 0.5], ["Ge", "2c", "1/3", "2/3", 0], ["Sb", "1b", 0, 0, 0.5]], "relaxed_in": "r²SCAN", "starting_structure": "a guess, made by putting other elements into a known structure and scaling its cell"}, "ground_state": {"method": "r²SCAN", "program": "our DFT code", "energy_above_hull_meV_per_atom": 81, "magnetic_order": "none"}, "run_times": {"this_property": ["Our DFT code, r²SCAN single point with Bader charges (9 atoms, 686 k-points): 38 s on 4 vCPUs (AMD EPYC)."]}}